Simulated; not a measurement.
{"material": "Pnma LaInO₃(001) on Pa-3 PtAs₂(110)", "family": "junctions of semiconductors and insulators", "design": {"substrate": "PtAs2", "film": "LaInO3", "fit": 1}, "method": "One abrupt interface between two stoichiometric slabs in vacuum, at 0 K, with the film strained to the substrate. Indices are on the axes of each space group's standard setting. Each crystal was relaxed beforehand in r²SCAN+rVV10 in VASP. The learned potential PET-MAD ranked its faces and endings, and with D3 chose the arrangement, and but for magnetic metals and some other magnets set the film's thinning and inner displacements and each slab's far face, which DFT holds as they are. r²SCAN+rVV10 in our DFT code (PAW, 480 eV, dipole correction) relaxed up to 6 Å on each side of the interface, and the same atoms of each slab alone, for up to three pairs of endings. The values are those of the pair with the highest work of separation less the cost of its two cuts, which is the potential's less what the bare slabs gain in DFT. Band edges are those of the unstrained bulk crystals in HSE06, plus any spin–orbit shift, lined up by the atoms' potentials in each slab's middle, and followed to the interface along any field there. The spin–orbit shifts of PtAs₂ and LaInO₃ are from r²SCAN in VASP.", "check_against_measurements": {"summary": "The valence offsets were compared with published measurements on 103 pairs, whatever face was measured, and the conduction offsets on 40, many of them derived from measured gaps. They were 0.91 and 0.93 eV off (root mean square). Half of the valence offsets were within 0.38 eV, but 19 missed by over 1 eV, and the worst by 3.9 eV. Sorted afterwards, those with a face that is said to be made neutral by a partly filled plane, or with a warning of a field, did no better than predicting no change, and those with a gap of over 6 eV were about 1.2 eV off. The work and the dipole are unchecked. About a fifth of the library was added after this comparison: most of its magnets, ordered alloys and semimetals, every crystal of over 24 atoms, and those with Pr, Nd or a noble gas.", "properties": {"valence offset": {"bar": "missed, with a mean error in a change of 0.92 eV, against a bar of 0.35 and 1.76 for predicting no change", "least_change_taken_as_resolved": "0.95 eV"}, "conduction offset": {"bar": "missed, with a mean error in a change of 0.70 eV, against a bar of 0.35 and 1.42 for predicting no change", "least_change_taken_as_resolved": "0.95 eV"}}}, "warnings": ["Nothing tests how far the two crystals would react in time, or whether this interface could be grown. Other faces, endings or oxygen contents can give very different values."], "caution": "Some of these results are doubtful; see the notes after them.", "substrate": {"formula": "PtAs2", "space_group": "Pa-3", "lattice_lengths_A": [5.996, 5.996, 5.996], "face": "(110)", "cells_in_the_ending": 1, "outer_planes_before_relaxing": "As, Pt₂As₂ at 1.0 Å, As₂ at 2.0 Å (the cut goes through a plane of As₂, and leaves it partly filled, with As)", "on_the_relaxed_bare_face": "each element's outermost atom lies at a depth of 0.0 Å for As and 1.1 Å for Pt", "hse06_gap_eV": 0.64, "r2scan_rvv10_gap_without_spin_orbit_coupling_eV": 0.44, "spin_orbit_coupling_included": true, "bare_ionisation_energy_eV": 5.23, "bare_electron_affinity_eV": 4.59}, "film": {"formula": "LaInO3", "space_group": "Pnma", "lattice_lengths_A": [5.941, 8.227, 5.723], "face": "(001)", "cells_in_the_ending": 1, "outer_planes_before_relaxing": "O₂, O at 0.5 Å, La₂In₂ at 1.1 Å, O at 1.8 Å", "on_the_relaxed_bare_face": "each element's outermost atom lies at a depth of 0.0 Å for O, 0.7 Å for La and 0.9 Å for In", "note": "The lattice lengths are the unstrained crystal's, and the bare levels the strained film's.", "hse06_gap_eV": 4.35, "r2scan_rvv10_gap_without_spin_orbit_coupling_eV": 3.51, "spin_orbit_coupling_included": true, "bare_ionisation_energy_eV": 6.42, "bare_electron_affinity_eV": 2.07}, "fit": "1 cell of LaInO₃(001) on 1 of PtAs₂(110), with [100] along [001], in 50.8 Å² and 136 atoms; the film is strained by +3.1% and +0.9% in the plane and −1.9% along its normal", "values": {"valence_offset_eV": -1.93, "conduction_offset_eV": 1.78, "work_of_separation_J_per_m2": 1.4, "shortest_distance_across_A": 2.13, "interface_dipole_eV": -0.74, "alignment": "straddling (type I), with the lower conduction edge in PtAs₂ and the higher valence edge in PtAs₂"}, "standard_errors": {}, "definitions": {"valence_offset_eV": "The film's valence edge less the substrate's.", "conduction_offset_eV": "The film's conduction edge less the substrate's.", "work_of_separation_J_per_m2": "The energy to part the interface into two relaxed slabs, with the film still strained.", "shortest_distance_across_A": "The shortest distance between an atom of the substrate and one of the film.", "interface_dipole_eV": "How far joining raises the film's levels against the substrate's, from where a common vacuum level puts them."}, "search": ["the learned potential PET-MAD, with D3's dispersion, relaxed 32 placings, and has a work of separation of 1.49 J/m² for this one", "PtAs₂ ends, before relaxing and in one cell of its face, in As, Pt₂As₂ at 1.0 Å, As₂ at 2.0 Å (the cut goes through a plane of As₂, and leaves it partly filled, with As)", "LaInO₃ ends, before relaxing and in one cell of its face, in O₂, O at 0.5 Å, La₂In₂ at 1.1 Å, O at 1.8 Å"], "other_endings": [], "bonding": "shortest distance across 2.13 Å (O–Pt, the film's atom first); contacts within 1.17 times their covalent radii and 0.7 Å of both atoms' shortest: O–Pt 3.9 per nm² at 2.13–2.15 Å, In–As 3.9 per nm² at 2.73–2.84 Å, La–As 2.0 per nm² at 3.65 Å", "structure": {"cell_A": [[5.996, 0.0, 0.0], [0.0, 8.479, 0.0], [0.0, 0.0, 56.0]], "symbols": "As Pt Pt As As As As Pt Pt As As As As Pt Pt As As As As Pt Pt As As As As Pt Pt As As As As Pt Pt As As As As Pt Pt As As As As Pt Pt As As As As Pt Pt As As As As Pt Pt As As As As Pt Pt As As As O O O La In In La O O O O O O La In In La O O O O O O La In In La O O O O O O La In In La O O O O O O La In In La O O O O O O La In In La O O O O O O La In In La O O O", "substrate_atoms": 66, "positions_from_the_learned_potential_A": [[3.77, 0.87, 6.65], [0.06, 4.23, 7.78], [5.86, 0.21, 7.75], [2.27, 5.17, 7.46], [3.79, 3.2, 7.7], [2.26, 0.06, 8.46], [5.27, 6.43, 8.57], [2.99, 2.12, 9.83], [3.0, 6.35, 9.61], [5.27, 1.18, 9.84], [0.74, 3.08, 9.75], [0.68, 6.37, 10.61], [3.68, 4.28, 10.86], [6.0, 8.45, 11.86], [5.99, 4.26, 11.83], [2.3, 0.93, 11.88], [3.69, 7.46, 11.81], [2.3, 4.24, 12.83], [5.3, 2.12, 12.98], [3.0, 6.36, 13.96], [3.0, 2.12, 13.96], [5.3, 5.37, 13.96], [0.7, 7.35, 13.96], [0.7, 2.12, 14.95], [3.7, 0.0, 15.1], [0.0, 4.24, 16.08], [0.0, 0.0, 16.08], [2.3, 5.23, 16.08], [3.7, 3.25, 16.08], [2.3, 0.0, 17.07], [5.3, 6.36, 17.22], [3.0, 2.12, 18.2], [3.0, 6.36, 18.2], [5.3, 1.13, 18.2], [0.7, 3.11, 18.2], [0.7, 6.36, 19.19], [3.7, 4.24, 19.34], [0.0, 0.0, 20.32], [0.0, 4.24, 20.32], [2.3, 0.99, 20.32], [3.7, 7.49, 20.32], [2.3, 4.24, 21.31], [5.3, 2.12, 21.45], [3.0, 6.36, 22.44], [3.0, 2.12, 22.44], [5.3, 5.37, 22.44], [0.7, 7.35, 22.44], [0.7, 2.12, 23.43], [3.7, 0.0, 23.57], [6.0, 4.26, 24.56], [0.0, 8.47, 24.57], [2.31, 5.25, 24.59], [3.7, 3.29, 24.52], [2.3, 8.45, 25.53], [5.31, 6.36, 25.76], [3.01, 2.11, 26.57], [2.98, 6.37, 26.76], [5.29, 1.14, 26.68], [0.7, 3.1, 26.61], [0.69, 6.31, 27.8], [3.81, 4.19, 27.8], [5.86, 0.07, 28.75], [0.13, 4.05, 28.74], [2.15, 1.07, 28.66], [3.61, 7.6, 28.95], [2.35, 3.51, 29.56], [1.89, 8.27, 49.34], [1.9, 3.62, 49.35], [3.62, 5.94, 48.76], [0.8, 1.71, 48.63], [3.77, 3.82, 48.45], [3.77, 8.07, 48.44], [1.26, 5.95, 48.56], [4.25, 1.7, 48.15], [5.66, 7.58, 47.51], [5.67, 4.29, 47.52], [2.73, 7.66, 46.62], [2.74, 4.2, 46.61], [1.17, 1.7, 46.37], [4.2, 5.94, 45.89], [0.84, 3.83, 45.73], [0.84, 8.06, 45.73], [3.51, 1.71, 45.59], [0.57, 5.94, 45.13], [5.07, 0.14, 44.62], [5.07, 3.26, 44.62], [2.04, 0.1, 44.0], [2.04, 3.31, 44.01], [3.58, 5.94, 43.54], [0.52, 1.7, 43.03], [3.85, 3.82, 42.92], [3.85, 8.06, 42.92], [1.19, 5.94, 42.81], [4.13, 1.7, 42.29], [5.67, 7.55, 41.83], [5.67, 4.34, 41.83], [2.67, 7.55, 41.2], [2.67, 4.34, 41.2], [1.13, 1.7, 40.74], [4.19, 5.94, 40.22], [0.86, 3.82, 40.11], [0.85, 8.06, 40.11], [3.52, 1.7, 40.01], [0.58, 5.94, 39.49], [5.04, 0.1, 39.03], [5.04, 3.3, 39.03], [2.04, 0.1, 38.39], [2.04, 3.31, 38.39], [3.58, 5.94, 37.93], [0.52, 1.7, 37.41], [3.85, 3.82, 37.31], [3.85, 8.06, 37.31], [1.19, 5.94, 37.2], [4.13, 1.7, 36.68], [5.67, 7.55, 36.22], [5.67, 4.34, 36.22], [2.64, 7.52, 35.61], [2.63, 4.4, 35.63], [1.12, 1.68, 35.11], [4.2, 5.95, 34.61], [0.86, 3.82, 34.52], [0.86, 8.06, 34.5], [3.52, 1.67, 34.31], [0.59, 5.94, 33.83], [4.95, 8.34, 33.56], [4.95, 3.47, 33.58], [2.01, 0.03, 32.7], [2.01, 3.28, 32.82], [3.47, 5.95, 32.24], [0.49, 1.73, 31.68], [3.84, 3.84, 31.79], [3.9, 8.04, 31.7], [1.08, 6.04, 31.6], [4.18, 1.68, 31.61], [5.94, 7.94, 30.81], [5.7, 4.19, 30.83]], "relaxed_positions_A": [[3.77, 0.87, 6.65], [0.06, 4.23, 7.78], [5.86, 0.21, 7.75], [2.27, 5.17, 7.46], [3.79, 3.2, 7.7], [2.26, 0.06, 8.46], [5.27, 6.43, 8.57], [2.99, 2.12, 9.83], [3.0, 6.35, 9.61], [5.27, 1.18, 9.84], [0.74, 3.08, 9.75], [0.68, 6.37, 10.61], [3.68, 4.28, 10.86], [6.0, 8.45, 11.86], [5.99, 4.26, 11.83], [2.3, 0.93, 11.88], [3.69, 7.46, 11.81], [2.3, 4.24, 12.83], [5.3, 2.12, 12.98], [3.0, 6.36, 13.96], [3.0, 2.12, 13.96], [5.3, 5.37, 13.96], [0.7, 7.35, 13.96], [0.7, 2.12, 14.95], [3.7, 0.0, 15.1], [0.0, 4.24, 16.08], [0.0, 0.0, 16.08], [2.3, 5.23, 16.08], [3.7, 3.25, 16.08], [2.3, 0.0, 17.07], [5.3, 6.36, 17.22], [3.0, 2.12, 18.2], [3.0, 6.36, 18.2], [5.3, 1.13, 18.2], [0.7, 3.11, 18.2], [0.7, 6.36, 19.19], [3.7, 4.24, 19.34], [0.0, 0.0, 20.32], [0.0, 4.24, 20.32], [2.3, 0.99, 20.32], [3.7, 7.49, 20.32], [2.3, 4.24, 21.31], [5.3, 2.12, 21.45], [3.0, 6.36, 22.44], [3.0, 2.12, 22.44], [5.3, 5.37, 22.44], [0.7, 7.35, 22.44], [0.7, 2.12, 23.43], [3.7, 0.0, 23.57], [6.0, 4.26, 24.55], [-0.0, 8.46, 24.57], [2.31, 5.25, 24.59], [3.71, 3.28, 24.52], [2.29, 8.45, 25.53], [5.31, 6.36, 25.78], [2.99, 2.11, 26.56], [2.97, 6.39, 26.76], [5.29, 1.14, 26.69], [0.7, 3.1, 26.61], [0.71, 6.29, 27.82], [3.78, 4.18, 27.81], [5.86, 0.1, 28.77], [0.1, 4.03, 28.74], [2.17, 1.11, 28.67], [3.62, 7.64, 28.94], [2.33, 3.47, 29.59], [1.91, 8.23, 49.41], [1.91, 3.57, 49.42], [3.63, 5.89, 48.83], [0.81, 1.67, 48.7], [3.78, 3.77, 48.51], [3.78, 8.02, 48.51], [1.28, 5.9, 48.63], [4.27, 1.65, 48.22], [5.67, 7.53, 47.57], [5.68, 4.25, 47.58], [2.74, 7.61, 46.68], [2.76, 4.16, 46.68], [1.19, 1.65, 46.44], [4.21, 5.89, 45.95], [0.85, 3.78, 45.8], [0.85, 8.01, 45.8], [3.52, 1.66, 45.66], [0.58, 5.89, 45.19], [5.08, 0.1, 44.69], [5.09, 3.22, 44.69], [2.05, 0.05, 44.07], [2.05, 3.26, 44.07], [3.59, 5.9, 43.61], [0.54, 1.66, 43.09], [3.87, 3.78, 42.99], [3.87, 8.02, 42.98], [1.2, 5.9, 42.88], [4.14, 1.66, 42.36], [5.68, 7.5, 41.9], [5.68, 4.29, 41.9], [2.68, 7.5, 41.26], [2.68, 4.29, 41.27], [1.14, 1.66, 40.8], [4.2, 5.9, 40.28], [0.87, 3.78, 40.18], [0.87, 8.02, 40.18], [3.53, 1.66, 40.07], [0.59, 5.9, 39.55], [5.05, 0.05, 39.09], [5.05, 3.26, 39.09], [2.05, 0.05, 38.46], [2.05, 3.26, 38.46], [3.59, 5.9, 38.0], [0.54, 1.66, 37.48], [3.87, 3.78, 37.37], [3.87, 8.02, 37.37], [1.2, 5.9, 37.27], [4.14, 1.66, 36.75], [5.68, 7.5, 36.28], [5.68, 4.29, 36.29], [2.67, 7.48, 35.65], [2.66, 4.34, 35.68], [1.14, 1.63, 35.15], [4.2, 5.9, 34.68], [0.88, 3.77, 34.59], [0.88, 8.01, 34.57], [3.55, 1.62, 34.4], [0.6, 5.89, 33.91], [5.02, 8.36, 33.57], [5.01, 3.37, 33.59], [2.05, -0.02, 32.78], [2.05, 3.26, 32.89], [3.49, 5.9, 32.29], [0.49, 1.66, 31.86], [3.87, 3.78, 31.82], [3.93, 7.99, 31.75], [1.07, 5.99, 31.69], [4.18, 1.63, 31.58], [5.98, 7.91, 30.82], [5.7, 4.19, 30.83]], "largest_force_eV_per_A": 0.033}, "notes_on_the_results": {"warnings": ["Alone, the slab of PtAs₂ has states deep in its gap, as a face that isn't fully reconstructed does. Its bare levels, the dipole and the work may therefore be far from a real surface's, and so may the line-up where the crystals hardly bond.", "The comparison with measurements had no search of the whole zone, and took every spin–orbit shift from r²SCAN, so it doesn't test how the edges of PtAs₂ are found here."]}, "run_times": ["structure search with the learned potential PET-MAD and D3 (136 atoms): 367 s on 16 vCPUs (AMD EPYC).", "r²SCAN+rVV10 potentials and edges of a bulk crystal in our DFT code, 2 runs (12 to 20 atoms): 6 to 13 s each on 16 vCPUs (AMD EPYC).", "HSE06 band edges of a bulk crystal in our DFT code (12 atoms): 10 s on 16 vCPUs (AMD EPYC).", "HSE06 band edges of a bulk crystal in our DFT code (20 atoms): 16 s on 60 vCPUs (AMD EPYC).", "r²SCAN+rVV10 relaxation of a slab in our DFT code, 3 runs (66 to 136 atoms): 76 to 765 s each on 16 vCPUs (AMD EPYC, Intel Xeon).", "r²SCAN+rVV10 single point of a slab in our DFT code, 3 runs (66 to 136 atoms): 90 to 353 s each on 16 vCPUs (AMD EPYC, Intel Xeon).", "HSE06 band edges of PtAs₂, at listed points and over the zone, in our DFT code (12 atoms): 17 s on 16 vCPUs (AMD EPYC).", "HSE06 band edges of LaInO₃, at listed points and over the zone, in our DFT code (20 atoms): 24 s on 16 vCPUs (Intel Xeon)."]}